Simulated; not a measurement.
{"formula": "V3Ag", "space_group": "Cmmm", "property": "magnetic ordering temperature, exchange couplings and magnons", "method": {"name": "r²SCAN linear response, with a classical Monte Carlo", "program": "The DFT code and UppASD 6.0.2"}, "notes": ["The spins are turned slightly, with all the electrons free to relax, and the energy is mapped on E = −Σ J e·e over pairs of unit vectors, so a positive J favours parallel spins.", "The response is on a k-mesh of 850 points, with 92 empty bands and a smearing of 0.1 eV.", "The model leaves out anisotropy, which can hold a collinear order against a small gain.", "The Curie–Weiss temperature is much rougher than an ordering temperature, and can have the wrong sign where couplings compete.", "A coupling's neighbours are the number of such pairs that an atom of its first site has, on average.", "An element's sites are numbered as they come in the structure."], "caution": "Some of these results are doubtful; see the notes after them.", "structure": {"cell": {"a": 3.078, "b": 4.295, "c": 8.702}, "sites": [["V", "2a", 0, 0, 0], ["V", "4l", 0, 0.5, 0.2302], ["Ag", "2d", 0, 0, 0.5]], "relaxed_in": "r²SCAN", "starting_structure": "a guess, made by putting other elements into a known structure and scaling its cell"}, "values": {"neel_temperature_K": null, "mean_field_temperature_K": null, "curie_weiss_temperature_K": -212, "model_keeps_the_order": false, "magnon_bandwidth_meV": null, "mean_spins_with_what_they_induce_μB": {"V2": 0.62}, "chief_couplings": [{"pair": "V2–V2", "distance_Å": 2.64, "neighbours": 2, "spins": "opposed", "J_meV": -9.8}, {"pair": "V2–V2", "distance_Å": 2.64, "neighbours": 2, "spins": "parallel", "J_meV": -7.0}, {"pair": "V2–V2", "distance_Å": 3.08, "neighbours": 2, "spins": "opposed", "J_meV": -13.6}, {"pair": "V2–V2", "distance_Å": 4.01, "neighbours": 1, "spins": "opposed", "J_meV": 9.8}, {"pair": "V2–V2", "distance_Å": 4.7, "neighbours": 1, "spins": "opposed", "J_meV": -3.5}, {"pair": "V2–V2", "distance_Å": 4.8, "neighbours": 2, "spins": "parallel", "J_meV": 1.8}, {"pair": "V2–V2", "distance_Å": 4.8, "neighbours": 2, "spins": "opposed", "J_meV": 1.3}, {"pair": "V2–V2", "distance_Å": 5.09, "neighbours": 4, "spins": "half opposed", "J_meV": 3.6}, {"pair": "V2–V2", "distance_Å": 5.28, "neighbours": 2, "spins": "parallel", "J_meV": -2.1}, {"pair": "V2–V2", "distance_Å": 5.28, "neighbours": 2, "spins": "parallel", "J_meV": -0.9}, {"pair": "V2–V2", "distance_Å": 5.39, "neighbours": 4, "spins": "half opposed", "J_meV": -1.3}]}, "ground_state": {"method": "r²SCAN", "program": "dft", "energy_above_hull_meV_per_atom": 147, "magnetic_order": "antiferromagnetic", "kind_of_order_is_decided_in_this_method": false}, "notes_on_the_results": {"notes": ["With all its spins parallel, the crystal lies 2.5 meV per spin above this order in r²SCAN, which is far less than in the model. So its spins don't follow the model, and none of these values can be relied on.", "In this calculation it is a metal.", "All of one atom's couplings add up to: V2 +9.97 meV. In such a sum each counts as positive where it favours this order. The model fades them out between 7 and 14 Å, and each sum is of the faded ones, though the chief couplings are given whole. Couplings that aren't listed change these sums markedly. Pairs that the crystal's symmetry relates have different couplings in this order, which no Heisenberg model on a rigid lattice would give. One cause may be that the order strains the cell, so that the pairs' lengths differ from those listed by up to 0.03 Å. The couplings are therefore averaged, and then add up to: V2 +2.32 meV. In the model, parallel spins lie 29 meV per spin above this order, with the structure held.", "Cooled in UppASD, the model ends in a spiral or canted state, 30 meV per spin below this order. That gain is 96.2% of the cooled state's energy. In that state the V2–V2 pairs at 2.64 Å that are parallel in this order have a mean cosine of −0.27, and the V2–V2 pairs at 4.01 Å that are opposed in this order have a mean cosine of +1.00. That is for the averaged couplings. With those that were calculated, a small turn lowers this order's energy markedly, so a canted state or another order may lie lower.", "In a classical Monte Carlo (UppASD) the cooled state orders at 152 K, against 237 K in mean field. Since that state isn't the collinear order that was calculated, neither of its temperatures is given as a value. Couplings from small turns may not hold so far from the calculated order, so they suggest only that turning some spins would lower it. Moments this small change their size as they turn, which the model leaves out, so the temperatures may be wrong by a factor of two or more.", "The remaining notes are on the crystal's structure and ground state.", "The magnetic order is undecided, since the lowest states are too close to rank with confidence. DFT often gives a metal weak moments that the real one lacks, so this one's may not be real.", "In its magnetic order, a distortion strains the crystal by up to 0.6%, which is averaged out in the structure that is given."]}, "run_times": {"this_property": ["r²SCAN single point (8 atoms, 135 k-points, spin-polarised, light settings): 14 s on 4 vCPUs (AMD EPYC).", "r²SCAN single point with exchange couplings (8 atoms, 850 k-points, spin-polarised): 86 min on 16 vCPUs (AMD EPYC).", "UppASD, classical Heisenberg Monte Carlo temperature scan with the model's ground state (4 spins and 828 couplings per cell, supercells of some thousands of spins): 53 s on 16 vCPUs (AMD EPYC).", "Together these used 23 vCPU-hours."]}}